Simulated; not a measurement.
{"subject": "Diffusion of the Si vacancy along the coincidence interface of tetragonal WSi2(110) with N-terminated TiN(111)", "series": ["Vacancies, alone or with a guest, diffusing along the coincidence interface of tetragonal WSi2(110) with N-terminated TiN(111), in which the moving element changes", "Diffusion of the Si vacancy along interfaces of WSi2 (C11b), in which the liner or cap changes"], "method": "Plane-wave PAW r²SCAN, at a cutoff of 510 eV, with no spin–orbit coupling, zero-point energy, tunnelling or entropy. The periodic cell has 141 sites and one defect, 9.0 Å from its images. Its size is fixed, as are the atoms at its second interface, 14.3 Å away through the WSi2 and 9.5 Å on the other side. The perfect crystal's cell has 81 sites, and meshes that are about as dense. The perfect crystal's lowest form was also relaxed in r²SCAN in a cell of 432 sites. That changes its lowest energy by -0.47 eV in r²SCAN, -0.40 eV in PBEsol and -0.39 eV in RPBE, and the segregation energies count from there. The perfect crystal's barriers are still the smaller cell's. A learned potential proposed the defect's forms and the hops between them, some of several atoms at once, from 4.5 Å into the WSi2, where heights are negative, to 1.0 Å beyond the interface. An optimiser of ours then relaxed on r²SCAN's forces the forms that might be lowest, and the forms and saddles of the lowest routes, aiming at 0.03 eV/Å, on 6 k-points and with a Gaussian smearing of 0.25 eV. Those runs had no spin. Hops in which atoms pass from site to site in a ring round the cell, or that take an antisite about half its width from the rest of the defect, were left out. Each relaxed hop was traced from end to end, in steps that move no atom by more than about 1 Å, so a short one may have no points but its ends and its top. No frequencies were calculated. Each energy is a single point on 35 k-points, with a search for lower electronic states, extrapolated from a smearing of 0.15 eV. There the program solves a few k-points and interpolates to the rest, and the search's trials take a coarser mesh. The other methods are such single points on r²SCAN's deciding structures, on 35 k-points, scaled to their own volume of WSi2: PBEsol (480 eV, lengths × 0.9988) and RPBE (480 eV, lengths × 1.011). Lengths, charges and moments are r²SCAN's. A route is a chain of hops that carries the defect on without end, at least partly along the named direction, and its migration barrier is its highest point over that defect's lowest form. Either element could hop into the vacancy, making antisites near it (up to three in the search's starts), so the defect is any such group that lacks one Si atom, and it travels whole. Routes that need a second vacancy are left out. The clean interface has the crystal's composition, and a strongly bound defect may mean that a real one doesn't. Each migration barrier counts from the lowest state in its own cell, so where the interface binds the mover it can have a higher one than the crystal and still carry more.", "known_errors": "In random cases without a gap, a second search, twice as hard and on another potential, changed the easiest direction's value by 0.03 eV on average (2% of the mean value), and by over 0.1 eV in 4 of 32, and the other direction's by 0.02 eV on average (1% of the mean value), and by over 0.1 eV in 3 of 32. In tests, mostly of metals' grain boundaries, a new search in a cell of about twice the area changed the easiest direction's value by 0.15 eV on average (8% of the mean value), and by over 0.1 eV in 7 of 12, and the other direction's by 0.13 eV on average (6% of the mean value), and by over 0.1 eV in 3 of 11. One ordered boundary or interface at 0 K isn't a real one, which is more disordered and has many routes. In MoSi2 and WSi2 a defect's energy can converge slowly with the cell's size. So a weak binding's sign may differ at a lower coverage. ", "lab_check": "This sort missed its lab check, of activation energies along wires' interfaces. Differences between liners or caps were off by 0.39 eV, or 128% of their measured size. Real liners and caps are often amorphous, and ours are crystals.", "clean_interface": {"method": "r²SCAN", "surface_cells_of_wire_and_partner": [4, 9], "angle_between_their_shortest_lattice_vectors_deg": 0.2, "wire_strain_percent": 0, "partner_principal_strains_percent": [1.2, 0.4], "wire_thickness_A": 14.3, "partner_thickness_A": 9.5, "wire_atoms_in_a_full_layer": 12, "wire_atoms_added_at_the_interface": 6, "wires_outer_layers": [{"atoms": 6, "spacing_from_the_partners_first_layer_A": 1.13}, {"atoms": 12, "spacing_from_the_partners_first_layer_A": 3.4}], "pairs_across_the_interface": {"Si-N": {"shortest_A": 1.7, "within_2.18_A": {"pairs_per_nm2": 12.7, "mean_A": 1.81}}, "Si-Ti": {"shortest_A": 2.63, "within_3.25_A": {"pairs_per_nm2": 14.1, "mean_A": 2.88}}, "W-N": {"shortest_A": 2.03, "within_2.8_A": {"pairs_per_nm2": 8.5, "mean_A": 2.15}}, "W-Ti": {"shortest_A": 2.76, "within_3.86_A": {"pairs_per_nm2": 8.5, "mean_A": 2.94}}}, "work_of_parting_one_layer_within_the_wire_J_m2": 4.5, "found_by": "learned potentials' searches over translations and the number of the wire's formula units, with the lowest forms relaxed in r²SCAN. The orientation and termination were chosen, and the interface was kept sharp."}, "in_the_perfect_crystal": [{"defect": "the Si vacancy", "searched": {"PET-MAD": {"starts": 284, "forms": 251, "paths": 24}, "r²SCAN": {"forms": 8, "paths": 1}}, "forms": [{"form": "A", "emptiest_Si_site_before_it_was_emptied": {"neighbours_A": {"Si": [2.58, 2.63, 2.63, 2.63, 2.63, 3.21, 3.21, 3.21, 3.21], "W": [2.61, 2.61, 2.61, 2.61, 2.61]}, "next_atom_beyond_those_A": 4.12, "Voronoi_volume_A3": 13.4}, "nearest_atom_to_that_site_now_A": 2.44, "over_the_lowest_form_eV": {"r²SCAN": 0.0}}, {"form": "B", "antisites": ["W on Si, 2.6 Å from the empty site"], "element_of_the_empty_site": "W", "emptiest_W_site_before_it_was_emptied": {"neighbours_A": {"Si": [2.61, 2.61, 2.61, 2.61, 2.61, 2.61, 2.61, 2.61, 2.61, 2.61], "W": [3.21, 3.21, 3.21, 3.21]}, "next_atom_beyond_those_A": 4.14, "Voronoi_volume_A3": 13.4}, "nearest_atom_to_that_site_now_A": 2.03, "over_the_lowest_form_eV": {"r²SCAN": 3.32}}, {"form": "C", "antisites": ["Si on W, 2.6 Å from the empty site"], "atoms_between_sites": ["W"], "element_of_the_empty_site": "Si", "emptiest_Si_site_before_it_was_emptied": {"neighbours_A": {"Si": [2.58, 2.63, 2.63, 2.63, 2.63, 3.21, 3.21, 3.21, 3.21], "W": [2.61, 2.61, 2.61, 2.61, 2.61]}, "next_atom_beyond_those_A": 4.12, "Voronoi_volume_A3": 13.4}, "nearest_atom_to_that_site_now_A": 1.93, "host_atoms_well_off_their_sites": 1, "over_the_lowest_form_eV": {"r²SCAN": 3.85}}, {"form": "D", "antisites": ["Si on W, 2.6 Å from the empty site"], "atoms_between_sites": ["W"], "element_of_the_empty_site": "Si", "emptiest_Si_site_before_it_was_emptied": {"neighbours_A": {"Si": [2.58, 2.63, 2.63, 2.63, 2.63, 3.21, 3.21, 3.21, 3.21], "W": [2.61, 2.61, 2.61, 2.61, 2.61]}, "next_atom_beyond_those_A": 4.12, "Voronoi_volume_A3": 13.4}, "nearest_atom_to_that_site_now_A": 1.94, "over_the_lowest_form_eV": {"r²SCAN": 4.35}}, {"form": "E", "antisites": ["Si on W, 2.6 Å from the empty site"], "atoms_between_sites": ["W"], "element_of_the_empty_site": "Si", "emptiest_Si_site_before_it_was_emptied": {"neighbours_A": {"Si": [2.58, 2.63, 2.63, 2.63, 2.63, 3.21, 3.21, 3.21, 3.21], "W": [2.61, 2.61, 2.61, 2.61, 2.61]}, "next_atom_beyond_those_A": 4.12, "Voronoi_volume_A3": 13.4}, "nearest_atom_to_that_site_now_A": 2.13, "over_the_lowest_form_eV": {"r²SCAN": 4.53}}, {"form": "F", "antisites": ["Si on W, 2.6 Å from the empty site"], "atoms_between_sites": ["W"], "element_of_the_empty_site": "Si", "emptiest_Si_site_before_it_was_emptied": {"neighbours_A": {"Si": [2.58, 2.63, 2.63, 2.63, 2.63, 3.21, 3.21, 3.21, 3.21], "W": [2.61, 2.61, 2.61, 2.61, 2.61]}, "next_atom_beyond_those_A": 4.12, "Voronoi_volume_A3": 13.4}, "nearest_atom_to_that_site_now_A": 1.81, "host_atoms_well_off_their_sites": 1, "over_the_lowest_form_eV": {"r²SCAN": 4.54}}, {"form": "G", "antisites": ["Si on W, 2.6 Å from the empty site", "W on Si, 3.2 Å from the empty site"], "element_of_the_empty_site": "Si", "emptiest_Si_site_before_it_was_emptied": {"neighbours_A": {"Si": [2.58, 2.63, 2.63, 2.63, 2.63, 3.21, 3.21, 3.21, 3.21], "W": [2.61, 2.61, 2.61, 2.61, 2.61]}, "next_atom_beyond_those_A": 4.12, "Voronoi_volume_A3": 13.4}, "nearest_atom_to_that_site_now_A": 2.45, "over_the_lowest_form_eV": {"r²SCAN": 4.71}}], "main_hops": [{"hop": 1, "between_forms": ["A", "A"], "atoms_that_move_A": [["Si", 2.33]], "Si_at_the_top": {"neighbours_A": {"W": [2.36, 2.36], "Si": [2.54, 2.54, 2.66, 2.66]}, "next_atom_beyond_those_A": 3.16, "Voronoi_volume_A3": 16.4, "Bader_charge_e": 0.13}, "top_over_its_two_ends_eV": {"r²SCAN": [0.68, 0.68]}, "top_over_the_lowest_form_eV": {"r²SCAN": 0.68}}], "lowest_route_in_any_direction": {"hops_in_a_repeat": 2, "repeat_A": 3.21, "highest_hop": 1, "migration_barrier_eV": {"r²SCAN": 0.68, "PBEsol": 0.67, "RPBE": 0.62}}}], "at_the_interface": [{"defect": "the Si vacancy", "searched": {"PET-MAD": {"starts": 803, "forms": 272, "paths": 183}, "r²SCAN": {"forms": 14, "paths": 7, "further_tops_looked_at": 3}}, "forms": [{"form": "A", "atoms_between_sites": ["W"], "element_of_the_empty_site": "W", "emptiest_W_site_before_it_was_emptied": {"height_A": 0.08, "neighbours_A": {"N": [2.03, 2.12, 2.31], "Si": [2.49, 2.57]}, "next_atom_beyond_those_A": 2.63, "Voronoi_volume_A3": 12.7}, "nearest_atom_to_that_site_now_A": 1.97, "over_the_lowest_form_eV": {"r²SCAN": 0.0}}, {"form": "B", "atoms_between_sites": ["W"], "element_of_the_empty_site": "W", "emptiest_W_site_before_it_was_emptied": {"height_A": 0.08, "neighbours_A": {"N": [2.03, 2.12, 2.31], "Si": [2.49, 2.57]}, "next_atom_beyond_those_A": 2.63, "Voronoi_volume_A3": 12.7}, "nearest_atom_to_that_site_now_A": 1.92, "host_atoms_well_off_their_sites": 1, "over_the_lowest_form_eV": {"r²SCAN": 0.14}}, {"form": "C", "emptiest_Si_site_before_it_was_emptied": {"height_A": -0.13, "neighbours_A": {"N": [1.7]}, "next_atom_beyond_those_A": 2.35, "Voronoi_volume_A3": 16.1}, "nearest_atom_to_that_site_now_A": 1.71, "over_the_lowest_form_eV": {"r²SCAN": 0.33}}, {"form": "D", "emptiest_Si_site_before_it_was_emptied": {"height_A": 0.35, "neighbours_A": {"N": [1.83, 1.83, 1.86]}, "next_atom_beyond_those_A": 2.45, "Voronoi_volume_A3": 11.8}, "nearest_atom_to_that_site_now_A": 1.94, "over_the_lowest_form_eV": {"r²SCAN": 0.45}}, {"form": "E", "emptiest_Si_site_before_it_was_emptied": {"height_A": -2.07, "neighbours_A": {"Si": [2.54, 2.61, 2.63, 2.63], "W": [2.59, 2.61, 2.62, 2.67]}, "next_atom_beyond_those_A": 2.98, "Voronoi_volume_A3": 16.0}, "nearest_atom_to_that_site_now_A": 2.38, "over_the_lowest_form_eV": {"r²SCAN": 0.52}}, {"form": "F", "emptiest_Si_site_before_it_was_emptied": {"height_A": -2.09, "neighbours_A": {"W": [2.58, 2.58, 2.6, 2.61], "Si": [2.6, 2.6, 2.6, 2.63, 3.13, 3.13, 3.17, 3.19, 3.23], "N": [3.2]}, "next_atom_beyond_those_A": 4.07, "Voronoi_volume_A3": 14.8}, "nearest_atom_to_that_site_now_A": 2.44, "over_the_lowest_form_eV": {"r²SCAN": 0.61}}, {"form": "G", "antisites": ["W on Si, 2.6 Å from the empty site"], "element_of_the_empty_site": "W", "emptiest_W_site_before_it_was_emptied": {"height_A": 0.08, "neighbours_A": {"N": [2.03, 2.12, 2.31], "Si": [2.49, 2.57]}, "next_atom_beyond_those_A": 2.63, "Voronoi_volume_A3": 12.7}, "nearest_atom_to_that_site_now_A": 1.98, "over_the_lowest_form_eV": {"r²SCAN": 0.71}}, {"form": "H", "emptiest_Si_site_before_it_was_emptied": {"height_A": -2.05, "neighbours_A": {"Si": [2.54, 2.56, 2.58, 2.62], "W": [2.55, 2.62, 2.64, 2.65]}, "next_atom_beyond_those_A": 3.23, "Voronoi_volume_A3": 16.8}, "nearest_atom_to_that_site_now_A": 2.42, "over_the_lowest_form_eV": {"r²SCAN": 0.73}}, {"form": "I", "emptiest_Si_site_before_it_was_emptied": {"height_A": -2.07, "neighbours_A": {"Si": [2.54, 2.58, 2.6, 2.65], "W": [2.57, 2.61, 2.61, 2.64]}, "next_atom_beyond_those_A": 3.13, "Voronoi_volume_A3": 15.9}, "nearest_atom_to_that_site_now_A": 2.47, "over_the_lowest_form_eV": {"r²SCAN": 0.82}}, {"form": "J", "emptiest_Si_site_before_it_was_emptied": {"height_A": -2.09, "neighbours_A": {"Si": [2.54, 2.6, 2.6, 2.64], "W": [2.56, 2.58, 2.61, 2.64]}, "next_atom_beyond_those_A": 3.07, "Voronoi_volume_A3": 15.6}, "nearest_atom_to_that_site_now_A": 2.35, "over_the_lowest_form_eV": {"r²SCAN": 0.83}}, {"form": "K", "emptiest_Si_site_before_it_was_emptied": {"height_A": -2.04, "neighbours_A": {"W": [2.49, 2.52, 2.62, 2.64, 2.74], "Si": [2.54, 2.54, 2.63, 2.87]}, "next_atom_beyond_those_A": 3.18, "Voronoi_volume_A3": 15.0}, "nearest_atom_to_that_site_now_A": 2.33, "over_the_lowest_form_eV": {"r²SCAN": 0.86}}], "main_hops": [{"hop": 1, "between_forms": ["H", "I"], "atoms_that_move_A": [["Si", 2.52]], "Si_at_the_top": {"height_A": -2.17, "neighbours_A": {"W": [2.41, 2.41, 2.81], "Si": [2.51, 2.65, 2.91, 2.98, 3.13]}, "next_atom_beyond_those_A": 3.45, "Voronoi_volume_A3": 20.0, "Bader_charge_e": 0.1}, "top_over_its_two_ends_eV": {"r²SCAN": [0.37, 0.28]}, "top_over_the_lowest_form_eV": {"r²SCAN": 1.1}}, {"hop": 2, "between_forms": ["E", "K"], "atoms_that_move_A": [["Si", 2.17]], "Si_at_the_top": {"height_A": -1.89, "neighbours_A": {"W": [2.43, 2.43, 2.55]}, "next_atom_beyond_those_A": 2.9, "Voronoi_volume_A3": 19.5, "Bader_charge_e": -0.15}, "top_over_its_two_ends_eV": {"r²SCAN": [0.58, 0.25]}, "top_over_the_lowest_form_eV": {"r²SCAN": 1.11}}, {"hop": 3, "between_forms": ["I", "K"], "atoms_that_move_A": [["Si", 2.43]], "Si_at_the_top": {"height_A": -2.15, "neighbours_A": {"W": [2.36, 2.37], "Si": [2.48, 2.63]}, "next_atom_beyond_those_A": 2.95, "Voronoi_volume_A3": 19.3, "Bader_charge_e": 0.02}, "top_over_its_two_ends_eV": {"r²SCAN": [0.3, 0.26]}, "top_over_the_lowest_form_eV": {"r²SCAN": 1.12}}, {"hop": 4, "between_forms": ["H", "J"], "atoms_that_move_A": [["Si", 2.23]], "Si_at_the_top": {"height_A": -1.87, "neighbours_A": {"W": [2.39, 2.42, 2.54]}, "next_atom_beyond_those_A": 2.98, "Voronoi_volume_A3": 20.9, "Bader_charge_e": -0.01}, "top_over_its_two_ends_eV": {"r²SCAN": [0.48, 0.37]}, "top_over_the_lowest_form_eV": {"r²SCAN": 1.21}}], "lowest_route_along_[-111]": {"hops_in_a_repeat": 6, "repeat_A": {"[-111]": 4.57, "the normal to [-111]": 7.85}, "highest_hop": 4, "migration_barrier_eV": {"r²SCAN": 1.21, "PBEsol": 0.84, "RPBE": 1.03}}, "lowest_route_along_the_normal_to_[-111]": {"hops_in_a_repeat": 6, "repeat_A": {"[-111]": 4.57, "the normal to [-111]": 7.85}, "highest_hop": 4, "migration_barrier_eV": {"r²SCAN": 1.21, "PBEsol": 0.84, "RPBE": 1.03}}}], "result": {"in the perfect crystal": {"migration_barrier_eV": {"r²SCAN": 0.68, "PBEsol": 0.67, "RPBE": 0.62}}, "along [-111]": {"migration_barrier_eV": {"r²SCAN": 1.21, "PBEsol": 0.84, "RPBE": 1.03}}, "along the normal to [-111]": {"migration_barrier_eV": {"r²SCAN": 1.21, "PBEsol": 0.84, "RPBE": 1.03}}, "segregation_energy_eV_negative_if_bound": {"r²SCAN": -0.8, "PBEsol": -0.48, "RPBE": -0.66}, "easiest_top_over_the_lowest_state_in_the_perfect_crystal_eV": {"r²SCAN": 0.41, "PBEsol": 0.36, "RPBE": 0.36}, "easiest_direction_less_the_perfect_crystal_eV": {"r²SCAN": 0.53, "PBEsol": 0.17, "RPBE": 0.4}, "agreement": "The methods agree on the sign. In r²SCAN, PBEsol and RPBE the migration barrier is higher along the interface. They span 0.36 eV, or 68% of the largest.", "with_the_segregation_energy_counted": {"about": "That difference plus the segregation energy is the change in the activation energy of the flux that this defect carries, while it's dilute and in equilibrium with the perfect crystal. A strongly bound one soon fills its sites, and then gains less. Another defect may carry more.", "easiest_direction_less_the_perfect_crystal_eV": {"r²SCAN": -0.27, "PBEsol": -0.31, "RPBE": -0.26}, "agreement": "The methods agree on the sign. In r²SCAN, PBEsol and RPBE that flux has a lower activation energy along the interface. They span 0.05 eV, or 16% of the largest."}, "log10_rates": {"about": "The common logarithm of (kT/h) exp(−E/kT), per second, with that migration barrier as E. The prefactor is assumed, and entropies and correlation are left out, so it may be off by a few powers of ten. It's for a defect that is already there.", "at_100_C": {"easiest direction": {"r²SCAN": -3.5, "PBEsol": 1.5, "RPBE": -1.0, "spread": 5.0}, "perfect crystal": {"r²SCAN": 3.7, "PBEsol": 3.8, "RPBE": 4.5, "spread": 0.8}}, "at_400_C": {"easiest direction": {"r²SCAN": 4.1, "PBEsol": 6.9, "RPBE": 5.4, "spread": 2.8}, "perfect crystal": {"r²SCAN": 8.1, "PBEsol": 8.1, "RPBE": 8.5, "spread": 0.4}}}}, "structures": {"of": "the Si vacancy, at the interface, relaxed in r²SCAN", "cell_A": [[9.0291, 0.0, 0.0], [4.4596, 7.8509, 0.0], [0.211, 0.8546, 23.8092]], "interface_at_z_A": 11.9, "symbols": "W W W W Ti Ti Ti Ti Ti Ti Ti Ti Ti N N N N N N N N N Si Si Si Si Si Si Si Si W W W W W W W W W W W W W W W W W W W W N N N N N N N N N Ti Ti Ti Ti Ti Ti Ti Ti Ti N N N N N N N N N Ti Ti Ti Ti Ti Ti Ti Ti Ti N N N N N N N N N W W Si Si Si Si Si Si Si Si Si Si Si Si Si Si Si Si Si Si Si Si Si Si Si Si Si Si Si Si Si Si Si Si Si Si Si Si Si Si Si Si Si Si Si", "lowest_form_A": [[5.16, 8.27, 22.36], [9.8, 8.27, 22.39], [2.99, 4.46, 22.41], [7.52, 4.4, 22.0], [7.49, 6.1, 19.29], [4.54, 0.87, 19.38], [6.02, 3.5, 19.3], [10.52, 6.14, 19.3], [7.53, 0.86, 19.29], [9.01, 3.5, 19.26], [4.46, 6.13, 19.27], [1.49, 0.87, 19.35], [3.0, 3.52, 19.43], [8.99, 5.24, 20.44], [10.48, 7.89, 20.37], [7.53, 2.65, 20.51], [3.0, 5.22, 20.35], [4.51, 7.88, 20.36], [1.38, 2.68, 20.33], [6.01, 5.26, 20.5], [7.47, 7.74, 20.33], [4.6, 2.68, 20.39], [2.98, 1.75, 22.56], [9.95, 3.0, 22.07], [7.52, 1.8, 22.16], [5.14, 3.01, 22.13], [5.26, 5.67, 22.16], [12.0, 7.0, 22.52], [9.71, 5.66, 22.11], [7.5, 7.18, 22.07], [6.15, 5.46, 0.74], [10.65, 5.47, 0.81], [3.94, 1.56, 0.81], [8.43, 1.56, 0.74], [7.3, 3.5, 3.01], [2.78, 3.5, 3.04], [9.52, 7.43, 3.04], [5.01, 7.43, 3.04], [8.44, 1.53, 5.29], [3.93, 1.53, 5.3], [10.67, 5.45, 5.3], [6.16, 5.45, 5.28], [5.02, 7.42, 7.54], [9.54, 7.41, 7.56], [2.78, 3.48, 7.59], [7.32, 3.47, 7.54], [6.17, 5.44, 9.66], [10.68, 5.46, 9.84], [3.97, 1.49, 9.85], [8.4, 1.48, 9.79], [4.49, 2.44, 13.22], [5.98, 5.25, 13.34], [7.55, 7.95, 13.3], [7.59, 2.53, 13.29], [9.09, 5.3, 13.3], [10.25, 7.76, 12.68], [1.51, 2.66, 13.3], [11.82, 5.38, 13.21], [4.39, 8.0, 13.28], [2.96, 1.8, 14.48], [4.41, 4.35, 14.34], [5.98, 7.1, 14.25], [6.03, 1.84, 14.44], [7.58, 4.33, 14.21], [8.91, 6.97, 14.48], [9.2, 1.86, 14.53], [10.51, 4.35, 14.48], [12.08, 6.99, 14.43], [4.54, 0.89, 15.66], [6.01, 3.5, 15.57], [7.48, 6.13, 15.57], [7.51, 0.88, 15.63], [8.98, 3.56, 15.66], [10.51, 6.16, 15.65], [1.54, 0.85, 15.66], [3.03, 3.53, 15.67], [4.47, 6.14, 15.56], [7.48, 7.9, 16.84], [4.5, 2.62, 16.87], [6.01, 5.26, 16.76], [10.5, 7.87, 16.89], [7.52, 2.63, 16.84], [9.0, 5.25, 16.81], [4.44, 7.89, 16.86], [1.52, 2.64, 16.88], [2.98, 5.28, 16.87], [8.98, 6.99, 18.06], [6.02, 1.78, 18.07], [7.48, 4.38, 18.04], [12.0, 7.0, 18.09], [9.03, 1.77, 18.06], [10.52, 4.39, 18.07], [5.98, 6.97, 18.03], [3.02, 1.77, 18.11], [4.51, 4.38, 18.06], [3.01, 3.54, 12.16], [10.65, 8.03, 10.55], [8.41, 6.76, 0.74], [1.66, 0.23, 0.82], [3.9, 6.79, 0.79], [6.18, 0.25, 0.75], [6.19, 2.87, 0.67], [3.91, 4.16, 0.76], [10.67, 2.88, 0.75], [8.39, 4.15, 0.61], [9.54, 4.81, 3.02], [7.27, 6.11, 3.01], [5.05, 4.82, 3.0], [11.77, 6.11, 3.03], [7.33, 0.9, 3.0], [5.05, 2.2, 3.04], [2.82, 0.9, 3.03], [9.55, 2.19, 3.01], [1.67, 2.84, 5.3], [8.42, 4.14, 5.28], [6.19, 2.84, 5.29], [3.9, 4.14, 5.3], [3.9, 6.77, 5.3], [6.19, 0.22, 5.28], [8.42, 6.77, 5.29], [1.68, 0.22, 5.29], [2.81, 0.88, 7.6], [9.57, 2.17, 7.57], [7.29, 0.85, 7.59], [5.06, 2.16, 7.58], [5.04, 4.79, 7.55], [11.79, 6.1, 7.58], [9.56, 4.78, 7.59], [7.3, 6.11, 7.5], [8.41, 6.73, 9.77], [6.12, 8.03, 9.86], [3.9, 6.76, 9.78], [10.36, 5.92, 12.26], [6.2, 2.8, 9.78], [3.93, 4.13, 9.86], [1.66, 2.81, 10.02], [8.4, 4.11, 9.86], [4.23, 0.91, 12.26], [5.35, 4.92, 11.8], [8.37, 1.4, 12.2]], "top_of_the_easiest_route_A": [[5.16, 8.27, 22.36], [9.8, 8.27, 22.39], [2.99, 4.46, 22.41], [7.52, 4.4, 22.0], [7.49, 6.1, 19.29], [4.54, 0.87, 19.38], [6.02, 3.5, 19.3], [10.52, 6.14, 19.3], [7.53, 0.86, 19.29], [9.01, 3.5, 19.26], [4.46, 6.13, 19.27], [1.49, 0.87, 19.35], [3.0, 3.52, 19.43], [8.99, 5.24, 20.44], [10.48, 7.89, 20.37], [7.53, 2.65, 20.51], [3.0, 5.22, 20.35], [4.51, 7.88, 20.36], [1.38, 2.68, 20.33], [6.01, 5.26, 20.5], [7.47, 7.74, 20.33], [4.6, 2.68, 20.39], [2.98, 1.75, 22.56], [9.95, 3.0, 22.07], [7.52, 1.8, 22.16], [5.14, 3.01, 22.13], [5.26, 5.67, 22.16], [12.0, 7.0, 22.52], [9.71, 5.66, 22.11], [7.5, 7.18, 22.07], [6.15, 5.48, 0.73], [10.65, 5.48, 0.81], [3.94, 1.57, 0.81], [8.43, 1.56, 0.73], [7.3, 3.52, 3.0], [2.78, 3.51, 3.03], [9.53, 7.45, 3.03], [5.01, 7.44, 3.04], [8.44, 1.56, 5.28], [3.93, 1.56, 5.29], [10.68, 5.48, 5.29], [6.17, 5.47, 5.27], [5.01, 7.45, 7.51], [9.55, 7.43, 7.55], [2.78, 3.51, 7.56], [7.32, 3.5, 7.51], [6.19, 5.42, 9.64], [10.58, 5.43, 9.88], [4.02, 1.58, 9.87], [8.38, 1.66, 9.83], [4.49, 2.44, 13.24], [5.98, 5.25, 13.31], [7.58, 7.94, 13.29], [7.62, 2.54, 13.2], [9.11, 5.25, 13.18], [10.28, 7.77, 12.99], [1.54, 2.63, 13.26], [11.83, 5.38, 13.22], [4.35, 7.96, 13.29], [2.93, 1.79, 14.43], [4.43, 4.34, 14.34], [6.02, 7.07, 14.25], [6.01, 1.8, 14.44], [7.55, 4.33, 14.23], [8.93, 6.96, 14.48], [9.1, 1.78, 14.54], [10.53, 4.36, 14.53], [12.05, 6.96, 14.44], [4.52, 0.88, 15.64], [6.01, 3.5, 15.57], [7.46, 6.11, 15.57], [7.51, 0.88, 15.62], [8.98, 3.54, 15.64], [10.5, 6.14, 15.66], [1.53, 0.84, 15.64], [3.03, 3.51, 15.66], [4.47, 6.13, 15.57], [7.48, 7.88, 16.85], [4.49, 2.62, 16.86], [6.0, 5.25, 16.76], [10.51, 7.86, 16.88], [7.52, 2.63, 16.84], [8.97, 5.25, 16.82], [4.45, 7.88, 16.86], [1.52, 2.63, 16.87], [2.96, 5.25, 16.87], [8.98, 6.98, 18.05], [6.02, 1.77, 18.07], [7.48, 4.38, 18.05], [12.0, 6.99, 18.1], [9.02, 1.76, 18.06], [10.51, 4.38, 18.07], [5.98, 6.97, 18.03], [3.02, 1.76, 18.1], [4.5, 4.37, 18.06], [3.06, 3.59, 12.08], [9.29, 3.48, 12.01], [8.41, 6.77, 0.75], [1.66, 0.24, 0.82], [3.9, 6.8, 0.8], [6.18, 0.26, 0.76], [6.19, 2.88, 0.68], [3.91, 4.17, 0.76], [10.67, 2.89, 0.75], [8.39, 4.16, 0.62], [9.55, 4.83, 3.03], [7.28, 6.12, 3.01], [5.05, 4.83, 3.0], [11.78, 6.13, 3.03], [7.33, 0.91, 3.01], [5.05, 2.21, 3.04], [2.82, 0.91, 3.04], [9.55, 2.21, 3.02], [1.67, 2.86, 5.31], [8.43, 4.17, 5.29], [6.19, 2.87, 5.28], [3.9, 4.17, 5.3], [3.9, 6.79, 5.33], [6.2, 0.24, 5.3], [8.42, 6.8, 5.3], [1.69, 0.25, 5.32], [2.8, 0.9, 7.71], [9.59, 2.19, 7.61], [7.33, 0.89, 7.58], [5.05, 2.2, 7.58], [5.04, 4.82, 7.53], [11.82, 6.13, 7.69], [9.57, 4.82, 7.58], [7.3, 6.17, 7.53], [8.34, 6.86, 9.85], [4.75, 7.28, 10.03], [10.73, 8.0, 9.83], [6.17, 2.86, 9.8], [3.88, 4.28, 9.78], [1.73, 2.7, 9.94], [8.39, 4.28, 9.74], [4.36, 0.87, 12.26], [5.33, 4.91, 11.77], [10.43, 6.1, 12.24], [8.12, 1.16, 12.15]]}, "run_times": ["search for forms and paths on the learned potential PET-MAD (140 atoms): 3,533 s on 16 vCPUs (Intel Xeon).", "r²SCAN relaxations of forms, paths and saddles in the DFT code, 27 runs (80 to 140 atoms): 158 to 4,575 s each on 8 vCPUs (AMD EPYC, Intel Xeon).", "search for forms and paths on the learned potential PET-MAD, 9 runs (80 to 140 atoms): 2 to 1,022 s each on 8 vCPUs (AMD EPYC, Intel Xeon).", "r²SCAN single point, with a search for lower electronic states, in the DFT code, 18 runs (140 to 432 atoms): 35 to 65 s each on one H100.", "PBEsol stresses of the perfect crystal, for its lattice, in the DFT code (3 atoms): 22 s on 16 vCPUs (AMD EPYC).", "PBEsol single point, with a search for lower electronic states, in the DFT code, 4 runs (140 to 432 atoms): 20 to 29 s each on one H100.", "RPBE stresses of the perfect crystal, for its lattice, in the DFT code (3 atoms): 25 s on 16 vCPUs (AMD EPYC).", "RPBE single point, with a search for lower electronic states, in the DFT code, 5 runs (140 to 432 atoms): 22 to 48 s each on one H100.", "PBEsol single point, with a search for lower electronic states, in the DFT code (141 atoms): 24 s on one H200.", "r²SCAN single point, with a search for lower electronic states, in the DFT code, 11 runs (80 to 81 atoms): 179 to 461 s each on 8 vCPUs (AMD EPYC).", "PBEsol single point, with a search for lower electronic states, in the DFT code, 5 runs (80 to 81 atoms): 87 to 200 s each on 8 vCPUs (AMD EPYC).", "RPBE single point, with a search for lower electronic states, in the DFT code, 5 runs (80 to 81 atoms): 111 to 241 s each on 8 vCPUs (AMD EPYC).", "r²SCAN relaxation (80 atoms): 51 s on 8 vCPUs (AMD EPYC).", "r²SCAN relaxation (431 atoms): 18 s on one H100."]}